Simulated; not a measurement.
{"property": "how strain changes a point defect's energies", "host": "4H-SiC", "formula": "SiC", "defect": "P on a site of Si paired with S on a site of C", "symbol": "P_Si–S_C", "method": "Plane-wave PAW DFT, in a supercell of 400 sites with one k-point at Γ, Gaussian smearing of 0.01 eV and no symmetry, at 0 K and without vibrations, dispersion or spin–orbit coupling. Each charge starts from its own lowest site, structure and spin, which a search of many sites, rebonded shapes and random moves had found in r²SCAN and HSE06, without strain and with an older build. HSE06 relaxed the atoms to 0.005 eV/Å without strain, and to 0.01 at each strain of the series. DD-r²SCAN and r²SCAN each moved the atoms again, without strain. Each method has its own lattice and elastic constants, and its cutoff's middle is 390 eV in HSE06, 450 eV in DD-r²SCAN and 450 eV in r²SCAN. DD-r²SCAN is a dielectric-dependent global hybrid on r²SCAN, whose 15.1% of exact exchange is the inverse of r²SCAN's optical permittivity. G₀W₀ gives only the slope of the host's gap, on r²SCAN's orbitals and lattice and among 6×6×2 k-points. Each relaxed cell was searched for lower electronic states, with an open shell's net spin held. A strained one starts from the unstrained structure and magnetic order, so another form may come lower under strain. Dipoles come from the stress less the perfect supercell's, averaged over the defect's own symmetry. Charged formation energies have Kumagai and Oba's correction, with r²SCAN's static permittivity and its slope in the strain. Their dipoles take the band edge's own slope, in place of the program's estimated offset.", "known_error": "Against measurements, and as a share of their mean size, HSE06 missed the volumes of 12 dopants in Si, Ge, GaAs and diamond by 20% on average, the pressure shifts of 16 levels in Si, Ge, GaAs and InP by 19%, and the traceless dipoles of 6 defects in Si and diamond by 26%, with every clear sign right. Most of those levels' shifts are largely the band's own. No other host was checked, and so no oxide or nitride.", "definitions": "Strain and stress are positive in tension. The conventional cell's a lies along x and its b in the plane of x and y, and tensors are listed as xx, yy, zz, yz, xz and xy. The elastic dipole is minus the formation energy's slope in the strain, with the atoms' chemical potentials fixed. The relaxation volume is that energy's slope in the pressure, where 1 Å³ is 6.24 meV/GPa. It's the crystal's change of volume at a fixed number of sites. An atom's listed neighbours are only its nearest, and may leave out bonds that are over about a tenth longer. A charged defect's values depend on where its electrons go, and have the Fermi level tied to the valence band's top unless they name the conduction band. Where a strain splits either edge, dipoles and slopes take its mean, while the series takes the highest valence state and the lowest conduction one. Under biaxial strain the crystal is a film on the named plane with a free face, and under uniaxial stress a bar along the named direction with free sides, both by linear elasticity. Slopes are for the printed orientation under each equivalent plane or direction. The series takes at each sign the one that lowers the energy most, as if the defect could turn. Each charge is oriented and turned by itself, so the difference of two charges' printed slopes needn't be a level's. The values hold only for the printed form and its copies under the host's symmetry. Any form on an unlike site or along an unlike bond (basal instead of along c, or the reverse) wasn't strained, though it can lie close in energy and have slopes of the other sign.", "notes": ["At the charge +3: In the search this pair lay above its separated parts at every Fermi level, so it isn't bound, and would last only while they can't move.", "At the charge +2: In the search this pair lay above its separated parts at every Fermi level, so it isn't bound, and would last only while they can't move."], "host_crystal": {"space_group": "P6_3mc", "a_b_c_Å": {"HSE06": [3.073, 3.073, 10.056], "DD-r²SCAN": [3.069, 3.069, 10.048], "r²SCAN": [3.078, 3.078, 10.077]}, "volume_per_atom_Å3": {"HSE06": 10.28, "DD-r²SCAN": 10.25, "r²SCAN": 10.33}, "bulk_modulus_GPa": {"HSE06": 233, "DD-r²SCAN": 235, "r²SCAN": 227}, "elastic_constants_in_HSE06_GPa": {"C11": 528, "C12": 115, "C13": 58, "C33": 577, "C44": 171, "C66": 207}, "band_gap_eV": {"HSE06": 3.15, "DD-r²SCAN": 3.51, "r²SCAN": 2.61}, "gap_under_pressure_meV_per_GPa": {"HSE06": 2.4, "DD-r²SCAN": 3.0, "r²SCAN": 2.2, "G₀W₀": 4.4}, "dipole_to_add_per_unit_charge_for_the_conduction_band_in_HSE06_eV": [-2.6, -2.6, 6.7, 0.0, 0.0, 0.0]}, "states": [{"charge": 3, "net_spin_μB": 0, "structure_in_HSE06": {"point_group_within_0.1_Å": "m", "in_words": "One S has 1 P at 2.13 Å and 3 Si at 2.21 to 2.22 Å, and lies on a site of C, which in the perfect crystal has 4 neighbours at a mean 1.88 Å. One P has 3 C at 1.76 Å and 1 S at 2.13 Å, and lies 0.27 Å from a site of Si, which in the perfect crystal has 4 neighbours at a mean 1.88 Å. The host's other largest moves are Si by 0.33 Å, Si by 0.32 Å and Si by 0.32 Å.", "nearest_atoms_Å": ["S 0.00 -1.00 -0.36", "P 0.00 1.00 0.36", "C -1.49 1.64 -0.33", "C 1.49 1.64 -0.33", "C 0.00 0.78 2.11", "Si -1.79 -2.06 0.37", "Si 1.79 -2.06 0.37", "Si 0.00 -1.03 -2.58"]}, "Bader_charges_and_volumes_in_HSE06": "S -1.42 e and 19.0 Å³; P +2.56 e and 6.3 Å³; the perfect host's C -2.87 e and 16.3 Å³; the perfect host's Si +2.87 e and 4.3 Å³", "elastic_dipole_eV": {"HSE06": [15.0, 16.4, 2.0, 0.7, 0.0, 0.0], "DD-r²SCAN": [15.3, 16.8, 2.1, 0.8, 0.0, 0.0], "r²SCAN": [15.6, 17.2, 2.3, 0.8, 0.0, 0.0]}, "relaxation_volume_Å3": {"HSE06": 7.6, "DD-r²SCAN": 7.7, "r²SCAN": 8.2}, "relaxation_volume_with_the_Fermi_level_at_the_conduction_band_Å3": {"HSE06": 8.8, "DD-r²SCAN": 9.2, "r²SCAN": 9.3}, "slopes_of_the_formation_energy": {"meV_per_%_of_biaxial_strain": {"(0 0 1)": {"HSE06": -310, "DD-r²SCAN": -317, "r²SCAN": -325}}, "meV_per_%_of_strain_under_uniaxial_stress": {"[1 0 0]": {"HSE06": -114, "DD-r²SCAN": -117, "r²SCAN": -120}, "[1 1 0], [0 1 0]": {"HSE06": -127, "DD-r²SCAN": -131, "r²SCAN": -135}}}}, {"charge": 2, "net_spin_μB": 1, "structure_in_HSE06": {"point_group_within_0.04_Å": "m", "in_words": "One S has 3 Si at 2.16 to 2.17 Å and 1 P at 2.40 Å, and lies on a site of C, which in the perfect crystal has 4 neighbours at a mean 1.88 Å. One P has 3 C at 1.77 Å, and lies 0.55 Å from a site of Si, which in the perfect crystal has 4 neighbours at a mean 1.88 Å. The largest moments, in μB, are 0.33 on P.", "nearest_atoms_Å": ["S 0.00 -1.13 -0.40", "P 0.00 1.13 0.40", "C -1.53 1.52 -0.40", "C 1.53 1.52 -0.40", "C 0.00 0.64 2.11", "Si -1.75 -2.19 0.30", "Si 1.75 -2.19 0.30", "Si 0.00 -1.17 -2.58"]}, "Bader_charges_and_volumes_in_HSE06": "S -1.47 e and 19.5 Å³; P +2.03 e and 7.9 Å³", "elastic_dipole_eV": {"HSE06": [13.8, 19.1, 5.2, 1.4, 0.0, 0.0], "DD-r²SCAN": [14.1, 19.4, 5.4, 1.4, 0.0, 0.0], "r²SCAN": [14.3, 19.6, 5.4, 1.4, 0.0, 0.0]}, "relaxation_volume_Å3": {"HSE06": 8.7, "DD-r²SCAN": 8.8, "r²SCAN": 9.2}, "relaxation_volume_with_the_Fermi_level_at_the_conduction_band_Å3": {"HSE06": 9.5, "DD-r²SCAN": 9.8, "r²SCAN": 9.9}, "slopes_of_the_formation_energy": {"meV_per_%_of_biaxial_strain": {"(0 0 1)": {"HSE06": -319, "DD-r²SCAN": -326, "r²SCAN": -329}}, "meV_per_%_of_strain_under_uniaxial_stress": {"[1 0 0]": {"HSE06": -94, "DD-r²SCAN": -98, "r²SCAN": -100}, "[1 1 0], [0 1 0]": {"HSE06": -142, "DD-r²SCAN": -146, "r²SCAN": -148}}}}, {"charge": 1, "net_spin_μB": 0, "structure_in_HSE06": {"point_group_within_0.1_Å": "m", "in_words": "One S has 3 Si at 2.14 to 2.16 Å, and lies on a site of C, which in the perfect crystal has 4 neighbours at a mean 1.88 Å. One P has 3 C at 1.80 Å, and lies 0.80 Å from a site of Si, which in the perfect crystal has 4 neighbours at a mean 1.88 Å.", "nearest_atoms_Å": ["S 0.00 -1.24 -0.44", "P 0.00 1.24 0.44", "C -1.55 1.39 -0.47", "C 1.55 1.39 -0.47", "C 0.00 0.49 2.08", "Si -1.73 -2.31 0.23", "Si 1.73 -2.31 0.23", "Si 0.00 -1.30 -2.59"]}, "Bader_charges_and_volumes_in_HSE06": "S -1.53 e and 19.9 Å³; P +1.50 e and 8.9 Å³", "elastic_dipole_eV": {"HSE06": [12.6, 21.0, 8.4, 2.0, 0.0, 0.0], "DD-r²SCAN": [12.8, 21.4, 8.6, 2.1, 0.0, 0.0], "r²SCAN": [12.8, 21.3, 8.4, 2.0, 0.0, 0.0]}, "relaxation_volume_Å3": {"HSE06": 9.6, "DD-r²SCAN": 9.7, "r²SCAN": 10.0}, "relaxation_volume_with_the_Fermi_level_at_the_conduction_band_Å3": {"HSE06": 10.0, "DD-r²SCAN": 10.2, "r²SCAN": 10.3}, "slopes_of_the_formation_energy": {"meV_per_%_of_biaxial_strain": {"(0 0 1)": {"HSE06": -319, "DD-r²SCAN": -326, "r²SCAN": -325}}, "meV_per_%_of_strain_under_uniaxial_stress": {"[1 0 0]": {"HSE06": -75, "DD-r²SCAN": -78, "r²SCAN": -79}, "[1 1 0], [0 1 0]": {"HSE06": -152, "DD-r²SCAN": -156, "r²SCAN": -156}}}}], "levels": [{"transition": "(+3/+2)", "above_the_valence_band_eV": {"HSE06": 1.3, "DD-r²SCAN": 1.38, "r²SCAN": 0.85}, "growth_of_its_distance_from_the_valence_band_meV_per_GPa": {"HSE06": 7, "DD-r²SCAN": 7, "r²SCAN": 6}, "growth_of_its_distance_from_the_conduction_band_meV_per_GPa": {"HSE06": -4, "DD-r²SCAN": -4, "r²SCAN": -4}}, {"transition": "(+2/+1)", "above_the_valence_band_eV": {"HSE06": 1.34, "DD-r²SCAN": 1.53, "r²SCAN": 0.99}, "growth_of_its_distance_from_the_valence_band_meV_per_GPa": {"HSE06": 6, "DD-r²SCAN": 5, "r²SCAN": 5}, "growth_of_its_distance_from_the_conduction_band_meV_per_GPa": {"HSE06": -3, "DD-r²SCAN": -2, "r²SCAN": -3}}], "agreement_of_the_methods": "Each of the defect's volumes and slopes has 3 methods. Of the 18 that aren't close to zero, they agree on every sign, and their range is a median 5% of the largest size. They agree on the order of the charges' volumes.", "series_in_HSE06": {"hydrostatic_pressure": {"volume_change_%": [-1.5, 0.0, 1.5], "pressure_GPa": [3.6, 0.0, -3.38], "band_gap_eV": [3.154, 3.146, 3.137], "charge_+3": {"change_in_formation_energy_meV": [168, 0, -165], "the_same_at_the_conduction_band_meV": [193, 0, -192], "mean_distance_from_S_to_its_1_nearest_P_Å": [2.124, 2.134, 2.144], "mean_distance_from_P_to_its_3_nearest_C_Å": [1.755, 1.762, 1.77]}, "charge_+2": {"change_in_formation_energy_meV": [192, 0, -189], "the_same_at_the_conduction_band_meV": [208, 0, -207], "mean_distance_from_S_to_its_3_nearest_Si_Å": [2.157, 2.166, 2.174], "mean_distance_from_P_to_its_3_nearest_C_Å": [1.765, 1.773, 1.781]}, "charge_+1": {"change_in_formation_energy_meV": [211, 0, -208], "the_same_at_the_conduction_band_meV": [219, 0, -217], "mean_distance_from_S_to_its_3_nearest_Si_Å": [2.138, 2.147, 2.156], "mean_distance_from_P_to_its_3_nearest_C_Å": [1.791, 1.8, 1.809]}, "(+3/+2)_above_the_valence_band_eV": [1.322, 1.298, 1.275], "(+2/+1)_above_the_valence_band_eV": [1.363, 1.344, 1.324]}, "biaxial_strain_on_(0 0 1)": {"strain_%": [-2.0, -1.0, 0.0, 1.0, 2.0], "stress_GPa": [-13.71, -6.58, 0.0, 6.06, 11.62], "volume_change_per_unit_strain": 1.8, "band_gap_eV": [2.986, 3.073, 3.146, 3.145, 3.042], "rise_of_the_valence_top_beyond_its_mean_slope_meV": [14, 3, 0, 62, 158], "charge_+3": {"change_in_formation_energy_meV": [672, 323, 0, -123, -142], "the_same_at_the_conduction_band_meV": [192, 105, 0, -126, -454], "mean_distance_from_S_to_its_1_nearest_P_Å": [2.102, 2.118, 2.134, 2.151, 2.168], "mean_distance_from_P_to_its_3_nearest_C_Å": [1.747, 1.755, 1.762, 1.769, 1.777]}, "charge_+2": {"change_in_formation_energy_meV": [662, 325, 0, -197, -328], "the_same_at_the_conduction_band_meV": [342, 180, 0, -198, -536], "mean_distance_from_S_to_its_3_nearest_Si_Å": [2.148, 2.157, 2.166, 2.174, 2.182], "mean_distance_from_P_to_its_3_nearest_C_Å": [1.758, 1.766, 1.773, 1.78, 1.787]}, "charge_+1": {"change_in_formation_energy_meV": [640, 320, 0, -260, -490], "the_same_at_the_conduction_band_meV": [480, 247, 0, -260, -594], "mean_distance_from_S_to_its_3_nearest_Si_Å": [2.129, 2.138, 2.147, 2.156, 2.165], "mean_distance_from_P_to_its_3_nearest_C_Å": [1.783, 1.791, 1.8, 1.809, 1.817]}, "(+3/+2)_above_the_valence_band_eV": [1.288, 1.3, 1.298, 1.225, 1.112], "(+2/+1)_above_the_valence_band_eV": [1.321, 1.338, 1.344, 1.281, 1.182]}, "uniaxial_stress_along_[1 0 0]_unless_another_is_named": {"strain_%": [-1.0, 0.0, 1.0], "stress_GPa": [-5.12, 0.0, 4.87], "volume_change_per_unit_strain": 0.71, "band_gap_eV": [3.04, 3.146, 3.068], "rise_of_the_valence_top_beyond_its_mean_slope_meV": [55, 0, 50], "charge_+3": {"direction": ["[1 0 0]", null, "[1 1 0]"], "change_in_formation_energy_meV": [277, 0, 19], "the_same_at_the_conduction_band_meV": [-41, 0, -215], "mean_distance_from_S_to_its_1_nearest_P_Å": [2.134, 2.134, 2.144], "mean_distance_from_P_to_its_3_nearest_C_Å": [1.757, 1.762, 1.764]}, "charge_+2": {"direction": ["[1 0 0]", null, "[1 1 0]"], "change_in_formation_energy_meV": [203, 0, -48], "the_same_at_the_conduction_band_meV": [-9, 0, -203], "mean_distance_from_S_to_its_3_nearest_Si_Å": [2.16, 2.166, 2.168], "mean_distance_from_P_to_its_3_nearest_C_Å": [1.767, 1.773, 1.774]}, "charge_+1": {"direction": ["[1 0 0]", null, "[1 1 0]"], "change_in_formation_energy_meV": [128, 0, -106], "the_same_at_the_conduction_band_meV": [22, 0, -184], "mean_distance_from_S_to_its_3_nearest_Si_Å": [2.142, 2.147, 2.15], "mean_distance_from_P_to_its_3_nearest_C_Å": [1.794, 1.8, 1.802]}, "(+3/+2)_above_the_valence_band_eV": [1.224, 1.298, 1.232], "(+2/+1)_above_the_valence_band_eV": [1.269, 1.344, 1.285]}}, "run_times": ["HSE06 relaxation and search for lower states of the perfect supercell, in the DFT code (400 atoms): 36 s on one H200.", "HSE06 relaxation and search for lower states, in the DFT code, 3 runs (400 atoms): 35 to 46 s each on one H100.", "HSE06 relaxations and searches for lower states under strain of the perfect supercell, in the DFT code, 3 runs (400 atoms): 63 to 113 s each on one H200.", "HSE06 relaxations and searches for lower states under strain of the perfect supercell, in the DFT code (400 atoms): 61 s on one H100.", "HSE06 relaxations and searches for lower states under strain, in the DFT code, 3 runs (400 atoms): 197 to 249 s each on one H100.", "DD-r²SCAN relaxation and search for lower states of the perfect supercell, in the DFT code (400 atoms): 45 s on one H100.", "DD-r²SCAN relaxation and search for lower states, in the DFT code, 3 runs (400 atoms): 47 to 48 s each on one H100.", "r²SCAN relaxation and search for lower states of the perfect supercell, in the DFT code (400 atoms): 122 s on 16 vCPUs (AMD EPYC).", "r²SCAN relaxation and search for lower states, in the DFT code, 3 runs (400 atoms): 191 to 294 s each on 16 vCPUs (AMD EPYC 9755, Intel Xeon 6975P-C)."]}